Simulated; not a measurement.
{"subject": "Diffusion of S along the coincidence interface of Ir(111) with N-terminated wurtzite AlN(000-1)", "series": ["Solutes and the host's own atoms diffusing along the coincidence interface of Ir(111) with N-terminated wurtzite AlN(000-1), in which the moving element changes", "Diffusion of S along interfaces of Ir (fcc), in which the liner or cap changes"], "method": "Plane-wave PAW r²SCAN, at a cutoff of 570 eV, with no spin–orbit coupling, zero-point energy, tunnelling or entropy. The periodic cell has 141 sites and one defect, 9.4 Å from its images. Its size is fixed, as are the atoms at its second interface, 13.2 Å away through the Ir and 10.3 Å on the other side. The perfect crystal's cell has 108 sites, and meshes that are about as dense. A learned potential proposed the defect's forms and the hops between them, some of several atoms at once, from 4.5 Å into the Ir, where heights are negative, to 1.0 Å beyond the interface. The guest wasn't tried on the sites of the AlN or inside that, where it may lie lower. An optimiser of ours then relaxed on r²SCAN's forces the forms that might be lowest, and the forms and saddles of the lowest routes, aiming at 0.03 eV/Å, on 6 k-points and with a Gaussian smearing of 0.25 eV. Those runs had no spin. It passed by those of the host's hops that the potential, corrected by the case's DFT results, put about 0.3 eV or more under their route's top. Hops in which atoms pass from site to site in a ring round the cell were left out. Each relaxed hop was traced from end to end, in steps that move no atom by more than about 1 Å, so a short one may have no points but its ends and its top. No frequencies were calculated. Each energy is a single point on 31 k-points, with a search for lower electronic states, extrapolated from a smearing of 0.15 eV. There the program solves a few k-points and interpolates to the rest, and the search's trials take a coarser mesh. The other methods are such single points on r²SCAN's deciding structures, on 31 k-points, scaled to their own volume of Ir: PBEsol (480 eV, lengths × 0.9959) and RPBE (480 eV, lengths × 1.011). Lengths, charges and moments are r²SCAN's. A route is a chain of hops that carries S on without end, at least partly along the named direction, and its migration barrier is its highest point over that defect's lowest form. A guest and its vacancy or extra atom travel together, within about half the cell's width, so routes on which they part are left out. Each activation energy counts from the lowest state in its own cell, so where the interface binds the mover it can have a higher one than the crystal and still carry more. An activation energy adds the cost of forming that defect from the lowest state of S in the same cell, with the host's atoms taken from or given to the perfect crystal.", "known_errors": "In random cases without a gap, a second search, twice as hard and on another potential, changed the easiest direction's value by 0.03 eV on average (2% of the mean value), and by over 0.1 eV in 4 of 32, and the other direction's by 0.02 eV on average (1% of the mean value), and by over 0.1 eV in 3 of 32. In tests, mostly of metals' grain boundaries, a new search in a cell of about twice the area changed the easiest direction's value by 0.15 eV on average (8% of the mean value), and by over 0.1 eV in 7 of 12, and the other direction's by 0.13 eV on average (6% of the mean value), and by over 0.1 eV in 3 of 11. One ordered boundary or interface at 0 K isn't a real one, which is more disordered and has many routes.", "lab_check": "This sort missed its lab check, of activation energies along wires' interfaces. Differences between liners or caps were off by 0.39 eV, or 128% of their measured size. Real liners and caps are often amorphous, and ours are crystals.", "clean_interface": {"method": "r²SCAN", "surface_cells_of_wire_and_partner": [4, 3], "angle_between_their_shortest_lattice_vectors_deg": 30.0, "wire_strain_percent": 0, "partner_principal_strains_percent": [1.0, 1.0], "wire_thickness_A": 13.2, "partner_thickness_A": 10.2, "wire_atoms_in_a_full_layer": 12, "wire_atoms_added_at_the_interface": -3, "wires_outer_layers": [{"atoms": 9, "spacing_from_the_partners_first_layer_A": 2.0}], "pairs_across_the_interface": {"Ir-Al": {"shortest_A": 3.0, "within_3.14_A": {"pairs_per_nm2": 23.4, "mean_A": 3.01}}, "Ir-N": {"shortest_A": 2.09, "within_2.54_A": {"pairs_per_nm2": 11.7, "mean_A": 2.09}}}, "work_of_parting_one_layer_within_the_wire_J_m2": 5.05, "found_by": "learned potentials' searches over translations and the number of the wire's atoms, with the lowest forms relaxed in r²SCAN. The orientation and termination were chosen, and the interface was kept sharp."}, "in_the_perfect_crystal": [{"defect": "S on a site", "searched": {"PET-MAD": {"starts": 5, "forms": 2}, "r²SCAN": {"forms": 2}}, "forms": [{"form": "A", "S": {"neighbours_A": {"Ir": [2.34, 2.34, 2.35, 2.35]}, "next_atom_beyond_those_A": 2.83, "Voronoi_volume_A3": 14.2, "from_the_nearest_Ir_site_A": 0.62, "Bader_charge_e": -0.19}, "over_the_lowest_form_eV": {"r²SCAN": 0.0}}, {"form": "B", "S": {"neighbours_A": {"Ir": [2.3, 2.31, 2.31]}, "next_atom_beyond_those_A": 2.79, "Voronoi_volume_A3": 14.3, "from_the_nearest_Ir_site_A": 0.58, "Bader_charge_e": -0.17}, "over_the_lowest_form_eV": {"r²SCAN": 0.07}}], "lowest_form_over_the_lowest_state_of_S_here_eV": {"r²SCAN": 0.0, "PBEsol": 0.0, "RPBE": 0.0}}, {"defect": "S in place of Ir, with one Ir vacancy", "searched": {"PET-MAD": {"starts": 20, "forms": 9, "paths": 128}, "r²SCAN": {"forms": 2, "paths": 5, "further_tops_looked_at": 1}}, "forms": [{"form": "A", "S": {"neighbours_A": {"Ir": [2.35, 2.35, 2.35, 2.35]}, "next_atom_beyond_those_A": 2.92, "Voronoi_volume_A3": 16.8, "from_the_nearest_Ir_site_A": 0.96, "Bader_charge_e": -0.24}, "emptiest_Ir_site_before_it_was_emptied": {"neighbours_A": {"Ir": [2.72, 2.72, 2.72, 2.72, 2.72, 2.72, 2.72, 2.72, 2.72, 2.72, 2.72, 2.72]}, "next_atom_beyond_those_A": 3.84, "Voronoi_volume_A3": 14.2}, "nearest_atom_to_that_site_now_A": 1.76, "S_to_that_A": 1.76, "over_the_lowest_form_eV": {"r²SCAN": 0.0}}, {"form": "B", "S": {"neighbours_A": {"Ir": [2.27, 2.27, 2.5, 2.5]}, "next_atom_beyond_those_A": 2.82, "Voronoi_volume_A3": 15.8, "from_the_nearest_Ir_site_A": 0.6, "Bader_charge_e": -0.19}, "emptiest_Ir_site_before_it_was_emptied": {"neighbours_A": {"Ir": [2.72, 2.72, 2.72, 2.72, 2.72, 2.72, 2.72, 2.72, 2.72, 2.72, 2.72, 2.72]}, "next_atom_beyond_those_A": 3.84, "Voronoi_volume_A3": 14.2}, "nearest_atom_to_that_site_now_A": 2.52, "S_to_that_A": 2.52, "over_the_lowest_form_eV": {"r²SCAN": 0.45}}], "lowest_form_over_the_lowest_state_of_S_here_eV": {"r²SCAN": 0.74, "PBEsol": 1.05, "RPBE": 0.8}, "main_hops": [{"hop": 1, "between_forms": ["B", "A"], "atoms_that_move_A": [["Ir", 2.68]], "Ir_at_the_top": {"neighbours_A": {"S": [2.28], "Ir": [2.53, 2.57, 2.59, 2.8, 2.84, 2.86]}, "next_atom_beyond_those_A": 3.28, "Voronoi_volume_A3": 17.6, "Bader_charge_e": 0.11}, "top_over_its_two_ends_eV": {"r²SCAN": [1.52, 1.97]}, "top_over_the_lowest_form_eV": {"r²SCAN": 1.97}}], "lowest_route_in_any_direction": {"hops_in_a_repeat": 7, "repeat_A": 2.72, "highest_hop": 1, "migration_barrier_eV": {"r²SCAN": 1.97, "PBEsol": 1.97, "RPBE": 1.83}}}, {"defect": "S as an interstitial, or on a site beside an interstitial Ir atom", "not_calculated": "The learned potential put this defect's forms, and any routes that it found, over 1 eV above another's."}], "at_the_interface": [{"defect": "S on a site", "searched": {"PET-MAD": {"starts": 15, "forms": 4}, "r²SCAN": {"forms": 2}}, "forms": [{"form": "A", "S": {"height_A": -1.07, "neighbours_A": {"Ir": [2.29, 2.31, 2.38], "N": [2.39]}, "next_atom_beyond_those_A": 2.74, "Voronoi_volume_A3": 16.4, "from_the_nearest_Ir_site_A": 0.6, "Bader_charge_e": -0.16}, "over_the_lowest_form_eV": {"r²SCAN": 0.0}}], "lowest_form_over_the_lowest_state_of_S_here_eV": {"r²SCAN": 0.45, "PBEsol": 0.67, "RPBE": 0.28}}, {"defect": "S in place of Ir, with one Ir vacancy", "not_calculated": "The learned potential put this defect's forms, and any routes that it found, over 1 eV above another's."}, {"defect": "S as an interstitial, or on a site beside an interstitial Ir atom", "searched": {"PET-MAD": {"starts": 132, "forms": 36, "paths": 564}, "r²SCAN": {"forms": 6, "paths": 10, "further_tops_looked_at": 11}}, "forms": [{"form": "A", "S": {"height_A": -1.26, "neighbours_A": {"Ir": [2.26, 2.31, 2.33, 2.37, 2.56]}, "next_atom_beyond_those_A": 2.9, "Voronoi_volume_A3": 14.6, "from_the_nearest_Ir_site_A": 0.94, "Bader_charge_e": -0.24}, "Ir_atom_farthest_off_a_site": {"height_A": -0.94, "neighbours_A": {"N": [2.14], "S": [2.31], "Ir": [2.54, 2.59, 2.75, 2.77]}, "next_atom_beyond_those_A": 2.78, "Voronoi_volume_A3": 14.6, "from_the_nearest_Ir_site_A": 1.39}, "S_to_that_A": 2.31, "host_atoms_well_off_their_sites": 1, "over_the_lowest_form_eV": {"r²SCAN": 0.0}}, {"form": "B", "S": {"height_A": -1.43, "neighbours_A": {"Ir": [2.38, 2.38, 2.38, 2.48, 2.48, 2.48]}, "next_atom_beyond_those_A": 2.94, "Voronoi_volume_A3": 13.7, "from_the_nearest_Ir_site_A": 2.31, "Bader_charge_e": -0.22}, "over_the_lowest_form_eV": {"r²SCAN": 0.03}}, {"form": "C", "S": {"height_A": -1.22, "neighbours_A": {"Ir": [2.25, 2.3, 2.33, 2.36]}, "next_atom_beyond_those_A": 2.6, "Voronoi_volume_A3": 13.8, "from_the_nearest_Ir_site_A": 2.18, "Bader_charge_e": -0.19}, "over_the_lowest_form_eV": {"r²SCAN": 0.07}}], "lowest_form_over_the_lowest_state_of_S_here_eV": {"r²SCAN": 0.0, "PBEsol": 0.0, "RPBE": 0.0}, "main_hops": [{"hop": 1, "between_forms": ["A", "A"], "atoms_that_move_A": [["S", 2.99], ["Ir", 1.39], ["Ir", 1.36]], "S_at_the_top": {"height_A": -1.33, "neighbours_A": {"Ir": [2.16, 2.16, 2.22, 2.24, 2.51]}, "next_atom_beyond_those_A": 2.88, "Voronoi_volume_A3": 13.3, "Bader_charge_e": -0.29}, "top_over_its_two_ends_eV": {"r²SCAN": [1.42, 1.42]}, "top_over_the_lowest_form_eV": {"r²SCAN": 1.42}}], "lowest_route_along_[-101]": {"hops_in_a_repeat": 5, "repeat_A": {"[-101]": 5.44, "[1-21]": 0.0}, "highest_hop": 1, "migration_barrier_eV": {"r²SCAN": 1.42, "PBEsol": 1.78, "RPBE": 1.35}}, "lowest_route_along_[1-21]": {"hops_in_a_repeat": 5, "repeat_A": {"[-101]": 2.72, "[1-21]": 4.71}, "highest_hop": 1, "migration_barrier_eV": {"r²SCAN": 1.42, "PBEsol": 1.78, "RPBE": 1.35}}}], "result": {"in the perfect crystal": {"carried_in_r²SCAN_by": "S in place of Ir, with one Ir vacancy", "activation_energy_eV": {"r²SCAN": 2.72, "PBEsol": 3.02, "RPBE": 2.62}}, "along [-101]": {"carried_in_r²SCAN_by": "S as an interstitial, or on a site beside an interstitial Ir atom", "activation_energy_eV": {"r²SCAN": 1.42, "PBEsol": 1.78, "RPBE": 1.35}}, "along [1-21]": {"carried_in_r²SCAN_by": "S as an interstitial, or on a site beside an interstitial Ir atom", "activation_energy_eV": {"r²SCAN": 1.42, "PBEsol": 1.78, "RPBE": 1.35}}, "segregation_energy_eV_negative_if_bound": {"r²SCAN": -2.43, "PBEsol": -2.61, "RPBE": -2.16}, "easiest_top_over_the_lowest_state_in_the_perfect_crystal_eV": {"r²SCAN": -1.01, "PBEsol": -0.82, "RPBE": -0.81}, "easiest_direction_less_the_perfect_crystal_eV": {"r²SCAN": -1.3, "PBEsol": -1.23, "RPBE": -1.27}, "agreement": "The methods agree on the sign. In r²SCAN, PBEsol and RPBE the activation energy is lower along the interface. They span 0.07 eV, or 5% of the largest.", "with_the_segregation_energy_counted": {"about": "That difference plus the segregation energy is the change in the activation energy of the flux of S, while it's dilute and in equilibrium with the perfect crystal. A strongly bound one soon fills its sites, and then gains less.", "easiest_direction_less_the_perfect_crystal_eV": {"r²SCAN": -3.73, "PBEsol": -3.84, "RPBE": -3.43}, "agreement": "The methods agree on the sign. In r²SCAN, PBEsol and RPBE that flux has a lower activation energy along the interface. They span 0.41 eV, or 11% of the largest."}, "log10_rates": {"about": "The common logarithm of (kT/h) exp(−E/kT), per second, with that activation energy as E. The prefactor is assumed, and entropies and correlation are left out, so it may be off by a few powers of ten.", "at_100_C": {"easiest direction": {"r²SCAN": -6.3, "PBEsol": -11.2, "RPBE": -5.3, "spread": 5.9}, "perfect crystal": {"r²SCAN": -23.8, "PBEsol": -27.9, "RPBE": -22.5, "spread": 5.4}}, "at_400_C": {"easiest direction": {"r²SCAN": 2.5, "PBEsol": -0.2, "RPBE": 3.0, "spread": 3.2}, "perfect crystal": {"r²SCAN": -7.2, "PBEsol": -9.5, "RPBE": -6.5, "spread": 3.0}}}}, "structures": {"of": "S as an interstitial, or on a site beside an interstitial Ir atom, at the interface, relaxed in r²SCAN", "cell_A": [[8.1561, 4.7089, 0.0], [-8.1561, 4.7089, 0.0], [0.0, 0.0, 23.4527]], "interface_at_z_A": 11.73, "symbols": "N N N Al Al Al N N N Al Al Al N N N Al Al Al Ir Ir Ir Ir Ir Ir Ir Ir Ir Ir Ir Ir N N N Al Al Al N N N Al Al Al N N N Al Al Al N N N Al Al Al N N N Al Al Al N N N Al Al Al N N N Al Al Al N N N Al Al Al N N N Al Al Al Ir Ir Ir Ir Ir Ir Ir Ir Ir Ir Ir Ir Ir Ir Ir Ir Ir Ir Ir Ir Ir Ir Ir Ir Ir Ir Ir Ir Ir Ir Ir Ir Ir Ir Ir Ir Ir Ir Ir Ir Ir Ir Ir Ir Ir Ir Ir Ir Ir Ir Ir Ir Ir Ir Ir Ir Ir S", "lowest_form_A": [[-0.91, 4.7, 20.17], [4.53, 1.56, 20.08], [1.81, 3.13, 20.09], [0.01, 3.1, 20.73], [2.68, 4.7, 20.73], [2.74, 1.59, 20.73], [-3.63, 9.41, 20.17], [1.81, 6.27, 20.08], [-0.91, 7.84, 20.09], [-2.7, 7.81, 20.73], [-0.04, 9.41, 20.73], [0.02, 6.3, 20.73], [1.81, 9.41, 20.17], [7.25, 6.27, 20.08], [4.53, 7.84, 20.09], [2.73, 7.81, 20.73], [5.4, 9.41, 20.73], [5.45, 6.3, 20.73], [0.44, 2.36, 23.18], [-0.91, 4.7, 23.17], [1.83, 4.71, 23.18], [3.16, 2.33, 23.18], [-2.28, 7.07, 23.18], [-3.63, 9.41, 23.17], [-0.89, 9.42, 23.18], [0.45, 7.04, 23.18], [3.16, 7.07, 23.18], [1.81, 9.41, 23.17], [4.55, 9.42, 23.18], [5.88, 7.04, 23.18], [-0.07, 3.08, 12.76], [-0.08, -0.11, 12.84], [2.69, 1.48, 12.76], [-0.94, 4.64, 13.3], [4.48, 1.51, 13.32], [1.79, 3.1, 13.2], [-0.94, 4.66, 15.2], [4.5, 1.52, 15.21], [1.79, 3.1, 15.13], [-0.02, 3.1, 15.75], [2.7, 4.66, 15.75], [2.68, 1.53, 15.74], [-0.01, 3.12, 17.64], [2.71, 4.68, 17.65], [2.69, 1.54, 17.64], [-0.92, 4.68, 18.24], [4.51, 1.54, 18.2], [1.8, 3.12, 18.21], [-2.81, 7.79, 12.81], [-2.73, 4.7, 12.74], [-0.01, 6.18, 12.8], [-3.66, 9.38, 13.3], [1.78, 6.23, 13.33], [-0.97, 7.74, 13.3], [-3.65, 9.38, 15.19], [1.79, 6.24, 15.21], [-0.95, 7.78, 15.2], [-2.76, 7.81, 15.77], [-0.04, 9.36, 15.75], [-0.03, 6.22, 15.77], [-2.74, 7.83, 17.66], [-0.01, 9.39, 17.65], [-0.02, 6.24, 17.66], [-3.64, 9.4, 18.24], [1.8, 6.26, 18.2], [-0.92, 7.82, 18.21], [2.66, 7.8, 12.75], [2.7, 4.7, 12.74], [5.42, 6.22, 12.75], [1.75, 9.35, 13.29], [7.22, 6.21, 13.31], [4.5, 7.82, 13.2], [1.77, 9.38, 15.18], [7.22, 6.23, 15.2], [4.5, 7.81, 15.13], [2.7, 7.82, 15.75], [5.41, 9.37, 15.76], [5.4, 6.25, 15.75], [2.7, 7.83, 17.64], [5.43, 9.39, 17.65], [5.41, 6.25, 17.64], [1.79, 9.39, 18.24], [7.24, 6.25, 18.2], [4.52, 7.83, 18.21], [1.83, 1.57, 1.92], [0.45, 3.92, 1.93], [-2.26, 3.94, 1.92], [4.54, 1.58, 1.93], [3.2, 0.79, 4.12], [1.83, 3.16, 4.12], [-0.91, 3.16, 4.14], [0.48, 0.81, 4.14], [1.84, 4.72, 6.35], [3.2, 2.38, 6.34], [0.47, 2.38, 6.34], [-0.89, 4.73, 6.36], [3.22, 3.93, 8.57], [4.57, 1.59, 8.62], [1.82, 1.62, 8.5], [0.49, 3.99, 8.56], [-0.66, 3.2, 10.74], [-0.46, -0.6, 10.79], [3.08, 1.03, 10.73], [-0.89, 6.27, 1.92], [-2.27, 8.63, 1.92], [-4.98, 8.65, 1.92], [1.82, 6.28, 1.94], [0.47, 5.5, 4.16], [-0.89, 7.86, 4.11], [-3.62, 7.87, 4.14], [-2.24, 5.52, 4.15], [-0.89, 9.45, 6.35], [0.48, 7.08, 6.34], [-2.25, 7.09, 6.36], [-3.61, 9.44, 6.35], [0.53, 8.59, 8.46], [1.84, 6.28, 8.6], [-0.93, 6.3, 8.57], [-2.17, 8.68, 8.62], [-3.29, 7.87, 10.77], [-2.42, 5.25, 10.74], [0.3, 5.81, 10.76], [4.55, 6.28, 1.92], [3.17, 8.63, 1.92], [0.46, 8.65, 1.92], [7.26, 6.29, 1.94], [5.91, 5.49, 4.14], [4.55, 7.86, 4.13], [1.82, 7.86, 4.13], [3.2, 5.52, 4.14], [4.54, 9.44, 6.35], [5.9, 7.09, 6.34], [3.19, 7.08, 6.36], [1.84, 9.44, 6.31], [5.91, 8.63, 8.57], [7.23, 6.34, 8.55], [4.51, 6.34, 8.58], [3.22, 8.68, 8.6], [2.1, 7.81, 10.75], [3.04, 5.27, 10.74], [5.7, 5.75, 10.76], [0.75, 1.35, 10.47]], "top_of_the_easiest_route_A": [[-0.91, 4.7, 20.17], [4.53, 1.56, 20.08], [1.81, 3.13, 20.09], [0.01, 3.1, 20.73], [2.68, 4.7, 20.73], [2.74, 1.59, 20.73], [-3.63, 9.41, 20.17], [1.81, 6.27, 20.08], [-0.91, 7.84, 20.09], [-2.7, 7.81, 20.73], [-0.04, 9.41, 20.73], [0.02, 6.3, 20.73], [1.81, 9.41, 20.17], [7.25, 6.27, 20.08], [4.53, 7.84, 20.09], [2.73, 7.81, 20.73], [5.4, 9.41, 20.73], [5.45, 6.3, 20.73], [0.44, 2.36, 23.18], [-0.91, 4.7, 23.17], [1.83, 4.71, 23.18], [3.16, 2.33, 23.18], [-2.28, 7.07, 23.18], [-3.63, 9.41, 23.17], [-0.89, 9.42, 23.18], [0.45, 7.04, 23.18], [3.16, 7.07, 23.18], [1.81, 9.41, 23.17], [4.55, 9.42, 23.18], [5.88, 7.04, 23.18], [-0.07, 3.08, 12.75], [-0.04, -0.03, 12.85], [2.72, 1.47, 12.74], [-0.9, 4.68, 13.3], [4.51, 1.53, 13.32], [1.77, 3.04, 13.23], [-0.9, 4.68, 15.19], [4.52, 1.53, 15.21], [1.79, 3.08, 15.16], [-0.01, 3.11, 15.77], [2.71, 4.65, 15.76], [2.7, 1.52, 15.76], [-0.01, 3.13, 17.66], [2.72, 4.68, 17.65], [2.7, 1.54, 17.65], [-0.91, 4.69, 18.25], [4.53, 1.55, 18.2], [1.81, 3.11, 18.22], [-2.76, 7.8, 12.76], [-2.69, 4.72, 12.77], [0.04, 6.21, 12.71], [-3.65, 9.36, 13.34], [1.82, 6.22, 13.33], [-0.93, 7.78, 13.23], [-3.63, 9.37, 15.22], [1.81, 6.24, 15.22], [-0.92, 7.79, 15.16], [-2.72, 7.81, 15.76], [-0.01, 9.37, 15.75], [-0.01, 6.24, 15.77], [-2.72, 7.83, 17.65], [0.0, 9.39, 17.64], [-0.01, 6.25, 17.66], [-3.63, 9.39, 18.24], [1.81, 6.26, 18.2], [-0.91, 7.83, 18.22], [2.75, 7.78, 12.85], [2.7, 4.62, 12.84], [5.4, 6.22, 12.86], [1.79, 9.36, 13.32], [7.21, 6.24, 13.35], [4.56, 7.84, 13.3], [1.8, 9.37, 15.2], [7.24, 6.25, 15.23], [4.54, 7.83, 15.2], [2.72, 7.81, 15.76], [5.45, 9.39, 15.77], [5.42, 6.24, 15.78], [2.72, 7.83, 17.65], [5.45, 9.4, 17.66], [5.42, 6.25, 17.66], [1.81, 9.39, 18.24], [7.24, 6.25, 18.2], [4.53, 7.83, 18.21], [1.82, 1.57, 1.92], [0.44, 3.92, 1.92], [-2.27, 3.94, 1.92], [4.53, 1.57, 1.93], [3.18, 0.78, 4.12], [1.81, 3.16, 4.12], [-0.92, 3.16, 4.14], [0.46, 0.81, 4.12], [1.82, 4.72, 6.36], [3.19, 2.37, 6.32], [0.45, 2.36, 6.34], [-0.9, 4.72, 6.35], [3.22, 3.89, 8.56], [4.6, 1.6, 8.58], [1.85, 1.65, 8.47], [0.5, 3.94, 8.59], [-0.69, 3.1, 10.74], [-0.32, 0.4, 10.82], [3.17, 1.07, 10.71], [-0.89, 6.27, 1.92], [-2.28, 8.63, 1.92], [-4.99, 8.65, 1.92], [1.81, 6.28, 1.93], [0.46, 5.49, 4.14], [-0.9, 7.85, 4.11], [-3.64, 7.87, 4.14], [-2.26, 5.52, 4.15], [-0.91, 9.45, 6.32], [0.45, 7.08, 6.35], [-2.25, 7.09, 6.34], [-3.62, 9.44, 6.35], [0.44, 8.65, 8.51], [1.82, 6.24, 8.61], [-0.9, 6.29, 8.59], [-2.22, 8.69, 8.56], [-3.29, 7.86, 10.74], [-2.39, 5.24, 10.74], [0.3, 5.58, 10.74], [4.54, 6.27, 1.92], [3.16, 8.63, 1.92], [0.45, 8.65, 1.92], [7.25, 6.28, 1.93], [5.89, 5.49, 4.12], [4.53, 7.86, 4.11], [1.8, 7.86, 4.13], [3.18, 5.51, 4.14], [4.54, 9.45, 6.33], [5.88, 7.08, 6.33], [3.15, 7.09, 6.33], [1.81, 9.44, 6.3], [5.93, 8.63, 8.56], [7.25, 6.34, 8.56], [4.51, 6.34, 8.53], [3.24, 8.69, 8.49], [3.07, 7.4, 10.82], [2.89, 4.94, 10.83], [5.44, 5.84, 10.82], [1.61, -0.48, 10.39]]}, "run_times": ["search for forms and paths on the learned potential PET-MAD, 27 runs (107 to 142 atoms): 2 to 1,494 s each on 8 vCPUs (AMD EPYC, Intel Xeon).", "search for forms and paths on the learned potential PET-MAD, 2 runs (140 to 142 atoms): 5,925 to 6,126 s each on 16 vCPUs (AMD EPYC, Intel Xeon).", "force constants on the learned potential PET-MAD, from which DFT's optimiser starts, 12 runs (141 to 142 atoms): 36 to 101 s each on 8 vCPUs (AMD EPYC, Intel Xeon).", "r²SCAN relaxations of forms, paths and saddles in the DFT code, 16 runs (141 to 142 atoms): 12 to 223 s each on one H100.", "r²SCAN single point, with a search for lower electronic states, in the DFT code, 7 runs (108 to 142 atoms): 40 to 64 s each on one H100.", "PBEsol stresses of the perfect crystal, for its lattice, in the DFT code (1 atoms): 5 s on 16 vCPUs (AMD EPYC).", "PBEsol single point, with a search for lower electronic states, in the DFT code, 7 runs (107 to 142 atoms): 21 to 29 s each on one H100.", "RPBE stresses of the perfect crystal, for its lattice, in the DFT code (1 atoms): 5 s on 16 vCPUs (AMD EPYC).", "RPBE single point, with a search for lower electronic states, in the DFT code, 7 runs (107 to 142 atoms): 22 to 38 s each on one H100.", "r²SCAN single point, with a search for lower electronic states, in the DFT code, 2 runs (108 to 141 atoms): 47 to 49 s each on one H200.", "PBEsol single point, with a search for lower electronic states, in the DFT code, 2 runs (108 to 141 atoms): 20 to 21 s each on one H200.", "RPBE single point, with a search for lower electronic states, in the DFT code, 2 runs (108 to 141 atoms): 23 to 27 s each on one H200.", "r²SCAN relaxations of forms, paths and saddles in the DFT code, 10 runs (107 to 108 atoms): 375 to 4,251 s each on 8 vCPUs (AMD EPYC, Intel Xeon).", "r²SCAN single point, with a search for lower electronic states, in the DFT code, 3 runs (107 atoms): 384 to 700 s each on 16 vCPUs (AMD EPYC, AMD EPYC 9755)."]}